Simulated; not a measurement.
{"material": "amorphous As₂₁Si₁₀Se₄₂.₈Te₂₆.₂", "family": "chalcogenide glasses", "design": {"Ge": 0, "As": 21, "Sb": 0, "Si": 10, "Ga": 0, "chalcogens": {"Se": 62, "Te": 38}}, "nominal_atomic_percent": {"As": 21, "Si": 10, "Se": 42.78, "Te": 26.22}, "method": "One small cell of this glass, which a learned potential quenched from the melt. r²SCAN-D3 in the DFT code relaxed the atoms without spin, in a cell whose volume the potential had set, and HSE06 was run on the result. A gap lies between a cell's highest filled and lowest empty levels at Γ. The gap without tail states leaves about four orbitals per hundred atoms out of each band. The formation energy is from the elements' crystals, with no correction. The quench is many orders of magnitude faster than any real melt's, and the glass has no hydrogen or pores, so a deposited film may be denser or lighter. This composition may crystallise or unmix when it is really melted. In tests r²SCAN-D3 lowered the potential's resting cells by 20 to 75 meV/atom, so the potential's structures are approximate.", "check_against_measurements": "None of these values has been checked against measurements.", "atoms_in_the_cell": {"As": 16, "Se": 34, "Si": 8, "Te": 21}, "shows_crystalline_order": false, "formation_energy_ev_per_atom": -0.076, "r2scan_gap_ev": 0.838, "r2scan_gap_without_tail_states_ev": 1.468, "hse06_gap_ev": 1.235, "hse06_gap_without_tail_states_ev": 1.936, "relaxation": {"converged": true, "steps": 9, "energy_change_ev": -1.847, "largest_force_left_ev_per_angstrom": 0.054}, "structure_from_the_learned_potential": {"cubic_cell_side_angstrom": 13.727, "positions_angstrom": {"As": [[1.546, 9.078, 5.013], [7.836, 6.236, 8.893], [11.782, 0.752, 12.97], [12.184, 7.114, 1.146], [11.332, 4.126, 11.627], [7.63, 5.691, 4.542], [10.031, 6.403, 4.095], [2.34, 2.133, 2.689], [2.442, 12.68, 0.628], [3.022, 13.417, 2.971], [1.999, 8.706, 12.383], [5.473, 6.683, 8.16], [12.92, 2.999, 9.923], [7.313, 4.576, 10.741], [3.667, 10.412, 8.152], [9.206, 2.12, 2.685]], "Se": [[13.598, 13.453, 11.651], [12.648, 9.907, 10.063], [13.355, 2.258, 0.358], [3.72, 4.909, 0.54], [3.454, 12.063, 6.388], [9.679, 1.033, 6.318], [5.15, 4.485, 7.223], [12.168, 9.187, 2.446], [6.947, 5.112, 2.289], [3.121, 0.984, 13.214], [0.862, 12.548, 3.669], [7.215, 8.078, 4.731], [7.536, 11.778, 1.338], [11.215, 4.398, 4.729], [7.261, 0.865, 3.353], [11.218, 6.403, 10.797], [4.286, 8.359, 11.579], [2.753, 4.396, 7.48], [4.289, 11.379, 13.402], [8.914, 1.99, 0.282], [8.023, 5.719, 12.753], [11.522, 12.748, 0.915], [2.284, 11.479, 9.828], [1.397, 3.164, 10.915], [10.113, 5.994, 1.746], [4.674, 10.422, 3.431], [2.34, 8.529, 1.059], [3.918, 6.721, 3.881], [6.178, 8.335, 1.074], [13.51, 11.906, 7.072], [7.928, 8.275, 10.165], [4.349, 2.983, 3.75], [1.048, 6.47, 12.317], [6.585, 1.879, 13.668]], "Si": [[9.296, 7.298, 11.705], [1.894, 6.32, 0.714], [1.032, 1.514, 12.456], [1.423, 11.408, 5.564], [0.611, 10.472, 8.65], [4.672, 4.955, 2.632], [5.603, 10.54, 1.345], [5.497, 8.287, 3.248]], "Te": [[1.664, 8.363, 7.573], [0.223, 5.515, 2.41], [8.206, 11.161, 12.662], [0.679, 2.473, 4.72], [4.182, 6.122, 10.403], [7.872, 2.792, 6.911], [8.26, 13.02, 5.099], [9.139, 12.007, 9.235], [10.02, 9.12, 13.285], [5.95, 0.637, 7.619], [11.235, 0.388, 3.028], [11.336, 8.595, 8.257], [2.303, 1.951, 6.858], [6.609, 0.398, 11.549], [4.852, 1.755, 9.91], [9.379, 2.956, 10.316], [10.675, 4.57, 7.216], [12.684, 8.602, 4.872], [9.827, 10.567, 7.015], [13.291, 4.908, 8.159], [6.402, 11.772, 8.895]]}}, "structure_relaxed_by_dft": {"cubic_cell_side_angstrom": 13.727, "positions_angstrom": {"As": [[1.642, 9.085, 5.092], [7.693, 6.012, 8.768], [11.516, 0.398, 12.892], [12.285, 7.131, 1.193], [11.221, 4.163, 11.664], [7.643, 5.876, 4.628], [10.089, 6.421, 4.227], [2.276, 2.166, 2.739], [2.378, 12.742, 0.671], [3.187, 13.514, 2.918], [2.026, 8.682, 12.346], [5.316, 6.619, 8.296], [12.791, 3.098, 9.923], [7.246, 4.467, 10.726], [4.071, 10.311, 8.294], [9.081, 1.768, 2.96]], "Se": [[13.444, 13.302, 11.558], [12.786, 10.062, 10.055], [12.918, 2.024, 0.276], [3.807, 4.907, 0.547], [3.902, 11.859, 6.392], [9.592, 1.122, 6.222], [4.944, 4.648, 7.001], [12.416, 9.211, 2.409], [6.986, 5.087, 2.427], [2.848, 1.056, 13.206], [1.214, 12.365, 3.65], [7.376, 8.304, 4.544], [7.533, 11.885, 1.0], [11.25, 4.369, 4.65], [7.078, 0.396, 3.308], [11.165, 6.4, 10.763], [4.281, 8.3, 11.378], [2.487, 4.497, 7.427], [4.072, 11.288, 13.373], [9.051, 2.193, 0.581], [7.92, 5.747, 12.619], [11.19, 12.499, 0.948], [2.571, 11.36, 9.888], [1.24, 3.079, 10.988], [10.169, 6.192, 1.858], [4.904, 10.535, 3.331], [2.408, 8.497, 0.998], [3.994, 6.859, 3.782], [6.204, 8.365, 0.899], [0.167, 12.082, 7.086], [7.933, 8.144, 9.843], [4.256, 3.036, 3.803], [1.126, 6.425, 12.292], [6.703, 2.316, 0.251]], "Si": [[9.202, 7.284, 11.533], [1.952, 6.296, 0.694], [0.742, 1.396, 12.432], [1.796, 11.394, 5.636], [0.799, 10.579, 8.675], [4.695, 4.983, 2.663], [5.663, 10.576, 1.169], [5.624, 8.368, 3.107]], "Te": [[1.701, 8.419, 7.605], [0.243, 5.464, 2.342], [8.091, 11.005, 12.369], [0.588, 2.2, 4.765], [4.152, 5.91, 10.538], [7.887, 3.05, 6.408], [7.9, 13.06, 5.489], [8.869, 11.731, 9.108], [10.105, 9.21, 12.869], [6.296, 1.039, 7.926], [11.189, 0.159, 3.045], [11.425, 8.733, 8.357], [2.042, 2.025, 7.035], [6.283, 0.526, 12.213], [4.885, 1.816, 10.208], [9.397, 2.917, 10.26], [10.793, 4.238, 7.166], [12.756, 8.741, 4.861], [10.161, 10.659, 6.867], [13.309, 5.101, 8.346], [6.129, 12.059, 9.254]]}}, "run_times": ["a learned potential's quench at 0.5 K/ps in LAMMPS, 4 melts to a run, 4 runs (400 to 401 atoms): 5,576 to 8,254 s each on 4 vCPUs (AMD EPYC).", "a learned potential's quench of 6 small cells in LAMMPS (79 atoms): 217 s on 4 vCPUs (AMD EPYC).", "r²SCAN-D3 relaxation, 6 runs (77 to 83 atoms): 115 to 254 s each on 16 vCPUs (AMD EPYC, Intel Xeon).", "r²SCAN-D3 single point, 6 runs (77 to 83 atoms): 11 to 36 s each on 16 vCPUs (AMD EPYC).", "HSE06 single point, 6 runs (77 to 83 atoms): 24 to 56 s each on 16 vCPUs (AMD EPYC)."]}